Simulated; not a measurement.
{"formula": "Ba3Ag4Sn8", "space_group": "C2/m", "property": "Bader charges", "method": {"name": "r²SCAN, with Bader's analysis of the density", "program": "our DFT code", "known_error": "In our tests on over 100 crystals, our DFT code's and VASP's mean charges of an element differed by 0.01 e in the median, and by about 0.3 e at most, in perchlorates, where our DFT code's match a calculation with all the electrons."}, "notes": ["Sites are numbered by element in the order of the structure's list, and are given only where an element's atoms differ by 0.05 e or more.", "A Bader charge is not an oxidation state: in a salt it's usually smaller, and in an alloy it also counts how the atoms share the space.", "Our own script averages the atoms' charges, and gives any maximum of the density on a bond between two like atoms of a non-metal or metalloid to those atoms.", "Electrons between the atoms, as in an electride, count as an atom's unless the density has a maximum there.", "The values leave out spin–orbit coupling."], "structure": {"cell": {"a": 18.37, "b": 6.947, "c": 6.748, "beta": 99.13}, "sites": [["Ba", "2a", 0, 0, 0], ["Ba", "4i", 0.3292, 0, 0.6681], ["Ag", "4h", 0, 0.2105, 0.5], ["Ag", "4i", 0.2097, 0, 0.1628], ["Sn", "4i", 0.1301, 0, 0.4752], ["Sn", "4i", 0.4752, 0, 0.1984], ["Sn", "8j", 0.1622, 0.2578, 0.8321]], "relaxed_in": "r²SCAN", "starting_structure": "a guess, made by putting other elements into another crystal's structure, and relaxing or resizing it with learned potentials"}, "values": {"mean_charges_e": {"Ba": 1.29, "Ag": -0.43, "Sn": -0.27}, "charges_of_unlike_sites_e": {"Ag1": -0.37, "Ag2": -0.49, "Sn1": -0.31, "Sn2": -0.33, "Sn3": -0.22}, "mean_basin_volumes_Å3": {"Ba": 28.8, "Ag": 24.4, "Sn": 30.2}}, "ground_state": {"method": "r²SCAN", "program": "our DFT code", "energy_above_hull_meV_per_atom": 0, "magnetic_order": "none"}, "run_times": {"this_property": ["Our DFT code, r²SCAN single point with Bader charges (15 atoms, 243 k-points): 28 s on 16 vCPUs (AMD EPYC)."]}}